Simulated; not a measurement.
{"material": "Im-3m Ta(110) on Ia-3 Gd₂O₃(110)", "family": "metals on semiconductors and insulators", "design": {"substrate": "Gd2O3", "film": "Ta", "fit": 1}, "method": "One abrupt interface between two stoichiometric slabs in vacuum, at 0 K, with the film strained to the substrate. Indices are on the axes of each space group's standard setting. Each crystal was relaxed beforehand in r²SCAN+rVV10 in VASP. The learned potential PET-MAD ranked its faces and endings, and with D3 chose the arrangement, and but for magnetic metals and some other magnets set the film's thinning and inner displacements and each slab's far face, which DFT holds as they are. r²SCAN+rVV10 in our DFT code (PAW, 480 eV, dipole correction) relaxed up to 6 Å on each side of the interface, and the same atoms of each slab alone, for up to three pairs of endings. The values are those of the pair with the highest work of separation less the cost of its two cuts, which is the potential's less what the bare slabs gain in DFT. Band edges are those of the unstrained bulk crystals in HSE06, plus any spin–orbit shift from r²SCAN in VASP, lined up by the atoms' potentials in each slab's middle, and followed to the interface along any field there.", "check_against_measurements": {"summary": "The barriers were compared with published measurements on 249 pairs, whatever face was measured and with a pair's two barriers related by its measured gap, and were 0.45 eV off for electrons and 0.53 for holes (root mean square), with the largest misses on wide gaps. Their differences between two substrates under one metal beat predicting none, though for electrons only narrowly without the gaps of over 5 eV, but those between two metals on one substrate didn't: they were 0.44 eV off against 0.38, though 70% of those measured at 0.2 eV or more had the right sign. The works were compared with those of 62 pairs, mostly from liquid drops on ceramics or glass and then raised by 28% (the median by which the solid metals' calculated surface energies exceed their liquids' measured surface tensions), and were 0.76 J/m² too high on average, most of all on nitrides, SiC and diamond, and their differences were worse than predicting none (1.04 against 0.54 J/m²). The dipole is unchecked. Where two metals' barriers were calculated to differ by 0.65 eV or more, the measured difference was typically a third of that, so a ranking of metals is the calculation's, and may not hold in real contacts. The 25 electron barriers that were calculated at 0.6 eV or less, with 1.5 eV or more for holes, were 0.5 eV too low on average. About a fifth of the library was added after this comparison: most of its magnets, ordered alloys and semimetals, every crystal of over 24 atoms, and those with Pr, Nd or a noble gas. Eleven electron barriers with those metals, seven of them Cr's, were then 0.77 eV off, or 0.43 without Cr on BN, which was 2.2 eV too low. Three more were stopped unfinished.", "properties": {"electron barrier": {"bar": "missed, with an error in a change of substrate of 0.63 eV, against a bar of 0.40 and 1.31 for predicting no change", "least_change_taken_as_resolved": "0.65 eV"}, "hole barrier": {"bar": "missed, with an error in a change of substrate of 0.80 eV, against a bar of 0.40 and 1.71 for predicting no change", "least_change_taken_as_resolved": "0.8 eV"}}, "failed": {"a barrier's change between two metals on one substrate": "an error of 0.44 eV, against a bar of 0.40 and 0.38 for predicting no change", "work of separation": "an error in a change of 1.04 J/m², against a bar of 0.45 and 0.54 for predicting no change"}}, "known_limit": "Against measurements of liquid metals on crystals with a gap, this method's works of separation did worse than predicting no change. They are those of ideal, clean faces, and can be many times the measured ones, above all on diamond, SiC and nitrides. Where our DFT code holds a lanthanide's 4f shell in the core, it uses pslibrary's PAW files with an added f projector. That projector was set by agreement with VASP, so a repeat in VASP isn't wholly independent.", "warnings": ["The 4f electrons of Gd are held in the core, as for a trivalent atom, by pslibrary's PAW files with an added f projector that was set by agreement with VASP.", "Only those faces of Gd₂O₃ that have small cells were tried, so it may have one of lower energy.", "Nothing tests how far the two crystals would react in time, or whether this interface could be grown. Other faces, endings or oxygen contents can give very different values."], "substrate": {"formula": "Gd2O3", "space_group": "Ia-3", "lattice_lengths_A": [10.717, 10.717, 10.717], "face": "(110)", "cells_in_the_ending": 1, "outer_planes_before_relaxing": "GdO₃, Gd₃O₂ at 0.4 Å, O at 0.6 Å, Gd₃O₃ at 2.1 Å", "on_the_relaxed_bare_face": "each element's outermost atom lies at a depth of 0.0 Å for O and 0.2 Å for Gd", "hse06_gap_eV": 5.39, "r2scan_rvv10_gap_without_spin_orbit_coupling_eV": 4.34, "spin_orbit_coupling_included": true, "bare_ionisation_energy_eV": 5.9, "bare_electron_affinity_eV": 0.5}, "film": {"formula": "Ta", "space_group": "Im-3m", "lattice_lengths_A": [3.294, 3.294, 3.294], "face": "(110)", "cells_in_the_ending": 1, "outer_planes_before_relaxing": "Ta, Ta at 2.3 Å", "note": "The lattice lengths are the unstrained crystal's, and the bare levels the strained film's.", "bare_work_function_eV": 5.02}, "fit": "22 cells of Ta(110) on 2 of Gd₂O₃(110), with [1-13] along [001], in 162.4 Å² and 310 atoms; the film is strained by −1.9% and −1.9% in the plane and +2.2% along its normal", "values": {"electron_barrier_eV": 1.15, "hole_barrier_eV": 4.24, "work_of_separation_J_per_m2": 1.77, "shortest_distance_across_A": 1.99, "interface_dipole_eV": 3.36}, "standard_errors": {}, "definitions": {"electron_barrier_eV": "The substrate's conduction edge less the Fermi level.", "hole_barrier_eV": "The Fermi level less the substrate's valence edge.", "work_of_separation_J_per_m2": "The energy to part the interface into two relaxed slabs, with the film still strained.", "shortest_distance_across_A": "The shortest distance between an atom of the substrate and one of the film.", "interface_dipole_eV": "How far joining raises the film's levels against the substrate's, from where a common vacuum level puts them."}, "search": ["the learned potential PET-MAD, with D3's dispersion, relaxed 32 placings of 2 pairs of endings, and has a work of separation of 1.90 J/m² for this one", "Gd₂O₃ ends, before relaxing and in one cell of its face, in GdO₃, Gd₃O₂ at 0.4 Å, O at 0.6 Å, Gd₃O₃ at 2.1 Å", "the potential has no spin, and was given Y in place of Gd"], "other_endings": ["in the same DFT with Gd₂O₃ ending in Gd₃O₃, GdO₃ at 0.4 Å, GdO₃ at 1.9 Å, Gd₃O₂ at 2.2 Å, which ranks 0.08 J/m² behind: electron barrier 1.13 eV, hole barrier 4.26 eV, dipole +3.59 eV and work of separation 1.68 J/m², with a bare ionisation energy of 5.69 eV for Gd₂O₃ and Ta–O nearest across (its joined cell's furthest atom, of O, moved 1.03 Å)"], "bonding": "shortest distance across 1.99 Å (Ta–O, the film's atom first); contacts within 1.17 times their covalent radii and 0.7 Å of both atoms' shortest: Ta–O 6.8 per nm² at 1.99–2.20 Å, Ta–Gd 6.8 per nm² at 2.91–3.34 Å", "structure": {"cell_A": [[6.187, 8.75, 0.0], [-12.375, 8.75, 0.0], [0.0, 0.0, 43.2]], "symbols": "Gd O O O Gd Gd O O O Gd O Gd O O Gd Gd O O Gd O Gd O O O Gd Gd O O O Gd O Gd O O Gd Gd O O Gd O Gd O O O Gd Gd O O O Gd O Gd O O Gd Gd O O Gd O Gd O O O Gd Gd O O O Gd O Gd O O Gd Gd O O Gd O Gd O O O Gd Gd O O O Gd O Gd O O Gd Gd O O Gd O Gd O O O Gd Gd O O O Gd O Gd O O Gd Gd O O Gd O Gd O O O Gd Gd O O O Gd O Gd O O Gd Gd O O Gd O Gd O O O Gd Gd O O O Gd O Gd O O Gd Gd O O Gd O Gd O O O Gd Gd O O O Gd O Gd O O Gd Gd O O Gd O Gd O O O Gd Gd O O O Gd O Gd O O Gd Gd O O Gd O Ta Ta Ta Ta Ta Ta Ta Ta Ta Ta Ta Ta Ta Ta Ta Ta Ta Ta Ta Ta Ta Ta Ta Ta Ta Ta Ta Ta Ta Ta Ta Ta Ta Ta Ta Ta Ta Ta Ta Ta Ta Ta Ta Ta Ta Ta Ta Ta Ta Ta Ta Ta Ta Ta Ta Ta Ta Ta Ta Ta Ta Ta Ta Ta Ta Ta Ta Ta Ta Ta Ta Ta Ta Ta Ta Ta Ta Ta Ta Ta Ta Ta Ta Ta Ta Ta Ta Ta Ta Ta Ta Ta Ta Ta Ta Ta Ta Ta Ta Ta Ta Ta Ta Ta Ta Ta Ta Ta Ta Ta", "substrate_atoms": 200, "positions_from_the_learned_potential_A": [[1.77, 5.19, 7.25], [5.5, 8.12, 7.21], [-7.15, 9.62, 7.17], [-8.4, 13.95, 7.29], [-7.93, 11.72, 7.44], [-1.78, 7.34, 7.44], [-5.81, 12.05, 7.58], [2.1, 3.13, 7.52], [-0.42, 5.6, 7.4], [-4.99, 9.95, 7.6], [-0.76, 8.65, 8.77], [4.45, 6.7, 8.79], [2.08, 6.52, 8.91], [-0.49, 2.3, 9.07], [-1.51, 4.33, 9.03], [-7.76, 8.74, 9.09], [-5.69, 15.15, 9.2], [-8.32, 10.93, 9.44], [-10.67, 10.77, 9.37], [-5.51, 8.86, 9.44], [-1.33, 7.49, 10.8], [-5.69, 12.04, 10.84], [-8.27, 14.42, 10.81], [-0.48, 5.33, 10.93], [1.74, 5.74, 11.01], [-4.46, 10.14, 11.0], [2.07, 3.52, 11.07], [0.83, 7.92, 11.16], [-11.51, 9.54, 11.17], [-7.92, 12.19, 11.23], [3.95, 8.74, 12.52], [-4.83, 13.26, 12.6], [-2.35, 6.8, 12.62], [-8.54, 10.62, 12.75], [-7.73, 15.31, 12.84], [1.55, 2.19, 12.84], [-0.74, 2.5, 12.94], [2.35, 6.32, 13.07], [1.74, 8.61, 13.08], [-7.04, 13.13, 13.16], [-4.45, 9.71, 14.5], [2.24, 3.55, 14.57], [-0.86, 5.19, 14.58], [-11.36, 9.63, 14.66], [-1.74, 7.38, 14.74], [-7.93, 11.76, 14.74], [0.49, 7.81, 14.81], [5.18, 7.49, 14.89], [-6.68, 9.86, 14.9], [1.35, 5.61, 14.97], [-6.93, 13.05, 16.31], [1.35, 2.32, 16.39], [-4.1, 10.89, 16.41], [2.6, 6.7, 16.54], [-7.73, 8.75, 16.63], [-1.55, 4.38, 16.63], [-8.79, 10.8, 16.73], [-2.08, 6.61, 16.86], [-7.54, 15.18, 16.87], [0.74, 4.45, 16.95], [-7.54, 11.89, 18.29], [0.49, 7.64, 18.36], [-11.36, 10.02, 18.37], [-6.68, 9.69, 18.45], [-4.45, 10.12, 18.53], [1.74, 5.74, 18.53], [5.18, 7.87, 18.6], [-5.33, 12.31, 18.68], [-8.43, 13.95, 18.69], [-1.74, 7.79, 18.76], [0.9, 4.39, 20.13], [-7.96, 8.87, 20.09], [-8.54, 11.16, 20.19], [-5.5, 14.95, 20.31], [-10.81, 10.94, 20.34], [4.62, 6.56, 20.35], [2.36, 6.89, 20.55], [-3.82, 10.68, 20.66], [-1.31, 4.28, 20.58], [-10.19, 8.73, 20.67], [1.78, 5.35, 22.08], [5.31, 7.97, 22.22], [-7.11, 9.53, 22.06], [-8.26, 13.97, 22.19], [-7.93, 11.71, 22.29], [-1.72, 7.49, 22.19], [-5.68, 12.07, 22.35], [2.13, 3.15, 22.37], [-0.43, 5.61, 22.4], [-4.94, 9.86, 22.47], [-0.53, 8.89, 23.38], [4.55, 6.65, 23.84], [2.29, 6.71, 24.13], [-0.52, 2.51, 24.24], [-4.47, 12.93, 23.98], [-7.98, 8.42, 23.82], [-5.63, 14.86, 24.22], [-8.41, 10.64, 24.32], [-10.7, 10.62, 24.06], [-5.79, 8.63, 24.42], [-1.32, 13.94, 7.25], [-3.78, 8.12, 7.21], [2.13, 9.62, 7.17], [-5.31, 5.2, 7.29], [1.35, 11.72, 7.44], [-4.88, 16.09, 7.44], [-2.71, 3.3, 7.58], [-1.0, 11.88, 7.52], [-3.51, 14.35, 7.4], [4.29, 9.95, 7.6], [-10.04, 8.65, 8.77], [-4.83, 6.7, 8.79], [-7.2, 6.52, 8.91], [-3.58, 11.05, 9.07], [-4.6, 13.08, 9.03], [1.52, 8.74, 9.09], [-2.59, 6.4, 9.2], [0.96, 10.93, 9.44], [-1.39, 10.77, 9.37], [3.77, 8.86, 9.44], [-4.43, 16.24, 10.8], [-2.6, 3.29, 10.84], [-5.17, 5.67, 10.81], [-3.57, 14.08, 10.93], [-7.54, 5.74, 11.01], [-1.36, 1.39, 11.0], [-1.02, 12.27, 11.07], [-8.45, 7.92, 11.16], [-2.23, 9.54, 11.17], [-4.82, 3.44, 11.23], [-5.33, 8.74, 12.52], [-1.74, 4.51, 12.6], [-5.45, 15.55, 12.62], [0.74, 10.62, 12.75], [-4.64, 6.56, 12.84], [-1.55, 10.94, 12.84], [-3.83, 11.25, 12.94], [-6.93, 6.32, 13.07], [-7.54, 8.61, 13.08], [-3.95, 4.38, 13.16], [-1.35, 0.96, 14.5], [-0.86, 12.3, 14.57], [-3.95, 13.94, 14.58], [-2.08, 9.63, 14.66], [-4.83, 16.13, 14.74], [1.35, 11.76, 14.74], [-8.79, 7.81, 14.81], [-4.1, 7.49, 14.89], [2.6, 9.86, 14.9], [-7.93, 5.61, 14.97], [-3.83, 4.3, 16.31], [-1.74, 11.07, 16.39], [-1.01, 2.14, 16.41], [-6.68, 6.7, 16.54], [1.55, 8.75, 16.63], [-4.64, 13.13, 16.63], [0.49, 10.8, 16.73], [-5.18, 15.36, 16.86], [-4.45, 6.43, 16.87], [-2.35, 13.2, 16.95], [-4.45, 3.14, 18.29], [-8.79, 7.64, 18.36], [-2.08, 10.02, 18.37], [2.6, 9.69, 18.45], [-1.35, 1.37, 18.53], [-7.54, 5.74, 18.53], [-4.1, 7.87, 18.6], [-2.24, 3.56, 18.68], [-5.33, 5.2, 18.69], [-11.02, 7.79, 18.76], [-2.24, 13.11, 20.05], [1.36, 8.89, 20.13], [0.76, 11.15, 20.15], [-2.35, 6.26, 20.32], [-1.53, 10.93, 20.3], [-4.64, 6.57, 20.35], [-6.94, 6.89, 20.52], [-0.7, 1.98, 20.71], [-4.43, 12.94, 20.57], [-0.86, 8.78, 20.61], [-1.32, 14.02, 21.99], [-3.99, 7.9, 22.11], [2.4, 9.68, 22.12], [-5.15, 5.27, 22.13], [1.43, 11.86, 22.17], [-4.88, 16.02, 22.22], [-2.52, 3.52, 22.34], [-0.97, 11.89, 22.28], [-3.54, 14.18, 22.39], [-1.68, 1.35, 22.6], [-10.11, 8.65, 23.5], [-4.78, 6.68, 23.88], [-7.11, 6.14, 24.07], [-3.65, 10.64, 24.12], [-1.53, 4.63, 24.02], [1.51, 8.83, 23.96], [-2.45, 6.77, 24.22], [0.97, 11.27, 24.24], [-1.35, 10.74, 24.06], [3.82, 8.94, 24.9], [-3.99, 9.68, 36.03], [-4.27, 8.09, 33.77], [-3.99, 9.68, 31.36], [-4.29, 8.14, 28.93], [-3.87, 10.02, 26.13], [-6.52, 8.49, 36.03], [-6.81, 6.9, 33.77], [-6.53, 8.49, 31.36], [-6.77, 6.91, 28.9], [-6.26, 8.6, 26.41], [-2.02, 7.69, 36.03], [-2.31, 6.1, 33.77], [-2.03, 7.69, 31.36], [-2.36, 6.11, 28.97], [-2.19, 7.43, 26.14], [-4.55, 6.5, 36.03], [-4.84, 4.91, 33.77], [-4.56, 6.5, 31.36], [-4.82, 4.83, 29.03], [-4.64, 6.34, 26.89], [-7.09, 5.31, 36.03], [-1.18, 12.47, 33.77], [-7.09, 5.31, 31.36], [-1.2, 12.55, 29.02], [-7.15, 5.47, 25.99], [-3.43, 12.86, 36.03], [-3.71, 11.27, 33.77], [-3.43, 12.87, 31.36], [-3.7, 11.28, 28.97], [-3.36, 13.03, 26.81], [-0.05, 5.7, 36.03], [-0.34, 4.11, 33.77], [-0.06, 5.71, 31.36], [-0.38, 4.05, 29.02], [-0.17, 5.61, 26.83], [-2.59, 4.51, 36.03], [-2.87, 2.92, 33.77], [-2.59, 4.51, 31.36], [-2.89, 2.84, 29.01], [-2.7, 4.35, 26.84], [1.07, 12.07, 36.03], [0.79, 10.48, 33.77], [1.07, 12.07, 31.36], [0.76, 10.48, 28.96], [1.02, 11.92, 26.12], [-1.46, 10.88, 36.03], [-1.74, 9.29, 33.77], [-1.46, 10.88, 31.36], [-1.75, 9.23, 28.99], [-1.44, 10.95, 26.94], [1.91, 3.72, 36.03], [-10.74, 10.88, 33.77], [1.91, 3.72, 31.36], [-10.74, 10.87, 29.01], [1.91, 3.74, 26.81], [-0.62, 2.52, 36.03], [-0.9, 0.93, 33.77], [-0.62, 2.52, 31.36], [-0.9, 0.92, 28.94], [-0.57, 2.55, 26.32], [3.04, 10.08, 36.03], [2.76, 8.49, 33.77], [3.04, 10.08, 31.36], [2.72, 8.44, 28.89], [3.03, 10.02, 26.55], [0.51, 8.89, 36.03], [0.22, 7.3, 33.77], [0.51, 8.89, 31.36], [0.2, 7.26, 29.02], [0.39, 8.76, 26.85], [-8.49, 10.48, 36.03], [-8.77, 8.89, 33.77], [-8.49, 10.48, 31.36], [-8.73, 8.95, 28.98], [-8.37, 10.59, 26.31], [-11.02, 9.28, 36.03], [-5.12, 16.44, 33.77], [-11.03, 9.29, 31.36], [-5.13, 16.44, 29.0], [-11.01, 9.25, 26.86], [5.01, 8.09, 36.03], [-7.65, 15.25, 33.77], [5.01, 8.09, 31.36], [-7.67, 15.26, 28.98], [4.93, 8.1, 26.64], [2.48, 6.9, 36.03], [2.19, 5.31, 33.77], [2.47, 6.9, 31.36], [2.19, 5.32, 28.99], [2.31, 6.67, 26.24], [-9.05, 7.3, 36.03], [-3.15, 14.46, 33.77], [-9.06, 7.3, 31.36], [-3.13, 14.53, 29.01], [-8.95, 7.41, 26.8], [-5.4, 14.85, 36.03], [-5.68, 13.26, 33.77], [-5.4, 14.85, 31.36], [-5.66, 13.34, 29.01], [-5.45, 14.98, 26.25], [-7.93, 13.66, 36.03], [-8.21, 12.07, 33.77], [-7.93, 13.66, 31.36], [-8.19, 12.06, 28.99], [-7.93, 13.67, 26.79], [-5.96, 11.67, 36.03], [-6.24, 10.08, 33.77], [-5.96, 11.67, 31.36], [-6.21, 10.1, 28.96], [-5.88, 11.79, 26.83]], "relaxed_positions_A": [[1.77, 5.19, 7.25], [5.5, 8.12, 7.21], [-7.15, 9.62, 7.17], [-8.4, 13.95, 7.29], [-7.93, 11.72, 7.44], [-1.78, 7.34, 7.44], [-5.81, 12.05, 7.58], [2.1, 3.13, 7.52], [-0.42, 5.6, 7.4], [-4.99, 9.95, 7.6], [-0.76, 8.65, 8.77], [4.45, 6.7, 8.79], [2.08, 6.52, 8.91], [-0.49, 2.3, 9.07], [-1.51, 4.33, 9.03], [-7.76, 8.74, 9.09], [-5.69, 15.15, 9.2], [-8.32, 10.93, 9.44], [-10.67, 10.77, 9.37], [-5.51, 8.86, 9.44], [-1.33, 7.49, 10.8], [-5.69, 12.04, 10.84], [-8.27, 14.42, 10.81], [-0.48, 5.33, 10.93], [1.74, 5.74, 11.01], [-4.46, 10.14, 11.0], [2.07, 3.52, 11.07], [0.83, 7.92, 11.16], [-11.51, 9.54, 11.17], [-7.92, 12.19, 11.23], [3.95, 8.74, 12.52], [-4.83, 13.26, 12.6], [-2.35, 6.8, 12.62], [-8.54, 10.62, 12.75], [-7.73, 15.31, 12.84], [1.55, 2.19, 12.84], [-0.74, 2.5, 12.94], [2.35, 6.32, 13.07], [1.74, 8.61, 13.08], [-7.04, 13.13, 13.16], [-4.45, 9.71, 14.5], [2.24, 3.55, 14.57], [-0.86, 5.19, 14.58], [-11.36, 9.63, 14.66], [-1.74, 7.38, 14.74], [-7.93, 11.76, 14.74], [0.49, 7.81, 14.81], [5.18, 7.49, 14.89], [-6.68, 9.86, 14.9], [1.35, 5.61, 14.97], [-6.93, 13.05, 16.31], [1.35, 2.32, 16.39], [-4.1, 10.89, 16.41], [2.6, 6.7, 16.54], [-7.73, 8.75, 16.63], [-1.55, 4.38, 16.63], [-8.79, 10.8, 16.73], [-2.08, 6.61, 16.86], [-7.54, 15.18, 16.87], [0.74, 4.45, 16.95], [-7.54, 11.89, 18.29], [0.49, 7.64, 18.36], [-11.36, 10.02, 18.37], [-6.68, 9.69, 18.45], [-4.45, 10.12, 18.53], [1.74, 5.74, 18.53], [5.18, 7.87, 18.6], [-5.33, 12.31, 18.68], [-8.43, 13.95, 18.69], [-1.74, 7.79, 18.76], [0.9, 4.38, 20.15], [-7.97, 8.89, 20.17], [-8.51, 11.18, 20.25], [-5.5, 14.95, 20.31], [-10.8, 10.93, 20.43], [4.61, 6.56, 20.43], [2.35, 6.88, 20.58], [-3.84, 10.65, 20.69], [-1.3, 4.27, 20.65], [-10.18, 8.71, 20.66], [1.79, 5.38, 22.22], [5.28, 7.94, 22.27], [-7.13, 9.5, 22.17], [-8.24, 13.98, 22.26], [-7.92, 11.7, 22.45], [-1.72, 7.49, 22.27], [-5.66, 12.09, 22.43], [2.11, 3.16, 22.46], [-0.45, 5.6, 22.46], [-4.96, 9.84, 22.61], [-0.54, 8.97, 23.36], [4.57, 6.63, 23.99], [2.28, 6.71, 24.2], [-0.57, 2.5, 24.39], [-4.48, 12.96, 24.12], [-8.04, 8.36, 23.99], [-5.54, 14.96, 24.34], [-8.37, 10.62, 24.44], [-10.72, 10.67, 24.22], [-5.79, 8.6, 24.5], [-1.32, 13.94, 7.25], [-3.78, 8.12, 7.21], [2.13, 9.62, 7.17], [-5.31, 5.2, 7.29], [1.35, 11.72, 7.44], [-4.88, 16.09, 7.44], [-2.71, 3.3, 7.58], [-1.0, 11.88, 7.52], [-3.51, 14.35, 7.4], [4.29, 9.95, 7.6], [-10.04, 8.65, 8.77], [-4.83, 6.7, 8.79], [-7.2, 6.52, 8.91], [-3.58, 11.05, 9.07], [-4.6, 13.08, 9.03], [1.52, 8.74, 9.09], [-2.59, 6.4, 9.2], [0.96, 10.93, 9.44], [-1.39, 10.77, 9.37], [3.77, 8.86, 9.44], [-4.43, 16.24, 10.8], [-2.6, 3.29, 10.84], [-5.17, 5.67, 10.81], [-3.57, 14.08, 10.93], [-7.54, 5.74, 11.01], [-1.36, 1.39, 11.0], [-1.02, 12.27, 11.07], [-8.45, 7.92, 11.16], [-2.23, 9.54, 11.17], [-4.82, 3.44, 11.23], [-5.33, 8.74, 12.52], [-1.74, 4.51, 12.6], [-5.45, 15.55, 12.62], [0.74, 10.62, 12.75], [-4.64, 6.56, 12.84], [-1.55, 10.94, 12.84], [-3.83, 11.25, 12.94], [-6.93, 6.32, 13.07], [-7.54, 8.61, 13.08], [-3.95, 4.38, 13.16], [-1.35, 0.96, 14.5], [-0.86, 12.3, 14.57], [-3.95, 13.94, 14.58], [-2.08, 9.63, 14.66], [-4.83, 16.13, 14.74], [1.35, 11.76, 14.74], [-8.79, 7.81, 14.81], [-4.1, 7.49, 14.89], [2.6, 9.86, 14.9], [-7.93, 5.61, 14.97], [-3.83, 4.3, 16.31], [-1.74, 11.07, 16.39], [-1.01, 2.14, 16.41], [-6.68, 6.7, 16.54], [1.55, 8.75, 16.63], [-4.64, 13.13, 16.63], [0.49, 10.8, 16.73], [-5.18, 15.36, 16.86], [-4.45, 6.43, 16.87], [-2.35, 13.2, 16.95], [-4.45, 3.14, 18.29], [-8.79, 7.64, 18.36], [-2.08, 10.02, 18.37], [2.6, 9.69, 18.45], [-1.35, 1.37, 18.53], [-7.54, 5.74, 18.53], [-4.1, 7.87, 18.6], [-2.24, 3.56, 18.68], [-5.33, 5.2, 18.69], [-11.02, 7.79, 18.76], [-2.26, 13.1, 20.07], [1.37, 8.9, 20.2], [0.76, 11.16, 20.18], [-2.35, 6.26, 20.32], [-1.54, 10.92, 20.37], [-4.64, 6.58, 20.41], [-6.93, 6.89, 20.52], [-0.72, 1.95, 20.74], [-4.45, 12.93, 20.65], [-0.85, 8.77, 20.62], [-1.32, 14.05, 22.05], [-3.98, 7.89, 22.18], [2.4, 9.66, 22.18], [-5.14, 5.28, 22.19], [1.43, 11.85, 22.25], [-4.89, 16.02, 22.29], [-2.51, 3.51, 22.43], [-0.99, 11.9, 22.34], [-3.53, 14.19, 22.45], [-1.67, 1.32, 22.72], [-10.12, 8.79, 23.41], [-4.77, 6.65, 24.02], [-7.1, 6.05, 24.19], [-3.67, 10.63, 24.28], [-1.52, 4.62, 24.15], [1.49, 8.85, 24.1], [-2.43, 6.83, 24.35], [0.97, 11.3, 24.34], [-1.36, 10.77, 24.18], [3.85, 8.88, 25.03], [-3.98, 9.71, 36.21], [-4.26, 8.12, 33.95], [-3.98, 9.71, 31.55], [-4.3, 8.16, 29.1], [-3.88, 10.12, 26.31], [-6.51, 8.51, 36.21], [-6.79, 6.92, 33.95], [-6.51, 8.52, 31.55], [-6.75, 6.94, 29.07], [-6.21, 8.58, 26.55], [-2.01, 7.72, 36.21], [-2.29, 6.13, 33.95], [-2.01, 7.72, 31.55], [-2.34, 6.15, 29.14], [-2.22, 7.39, 26.29], [-4.54, 6.53, 36.21], [-4.83, 4.94, 33.95], [-4.55, 6.53, 31.55], [-4.79, 4.86, 29.21], [-4.64, 6.32, 27.05], [-7.07, 5.33, 36.21], [-1.17, 12.49, 33.95], [-7.08, 5.33, 31.55], [-1.2, 12.55, 29.19], [-7.14, 5.48, 26.13], [-3.42, 12.89, 36.21], [-3.7, 11.3, 33.95], [-3.42, 12.89, 31.55], [-3.7, 11.3, 29.15], [-3.38, 13.06, 26.98], [-0.04, 5.73, 36.21], [-0.33, 4.14, 33.95], [-0.05, 5.73, 31.55], [-0.37, 4.08, 29.18], [-0.15, 5.58, 26.95], [-2.57, 4.54, 36.21], [-2.86, 2.95, 33.95], [-2.58, 4.54, 31.55], [-2.88, 2.85, 29.18], [-2.7, 4.33, 26.99], [1.08, 12.09, 36.21], [0.8, 10.5, 33.95], [1.08, 12.1, 31.55], [0.77, 10.48, 29.12], [1.03, 11.86, 26.25], [-1.45, 10.9, 36.21], [-1.73, 9.31, 33.95], [-1.45, 10.9, 31.55], [-1.73, 9.27, 29.17], [-1.43, 10.97, 27.08], [1.93, 3.74, 36.21], [-10.73, 10.9, 33.95], [1.92, 3.74, 31.55], [-10.73, 10.92, 29.19], [1.96, 3.78, 26.93], [-0.61, 2.55, 36.21], [-0.89, 0.96, 33.95], [-0.61, 2.55, 31.55], [-0.89, 0.93, 29.12], [-0.6, 2.52, 26.49], [3.05, 10.11, 36.21], [2.77, 8.52, 33.95], [3.05, 10.11, 31.55], [2.74, 8.45, 29.06], [2.98, 9.96, 26.72], [0.52, 8.91, 36.21], [0.24, 7.32, 33.95], [0.52, 8.91, 31.55], [0.2, 7.26, 29.19], [0.35, 8.75, 26.98], [-8.48, 10.5, 36.21], [-8.76, 8.91, 33.95], [-8.48, 10.51, 31.55], [-8.71, 8.99, 29.16], [-8.33, 10.6, 26.44], [-11.01, 9.31, 36.21], [-5.11, 16.47, 33.95], [-11.01, 9.31, 31.55], [-5.09, 16.49, 29.16], [-10.95, 9.36, 27.01], [5.02, 8.12, 36.21], [-7.64, 15.28, 33.95], [5.02, 8.12, 31.55], [-7.64, 15.3, 29.17], [4.98, 8.15, 26.76], [2.49, 6.92, 36.21], [2.2, 5.33, 33.95], [2.49, 6.93, 31.55], [2.19, 5.33, 29.16], [2.3, 6.66, 26.34], [-9.04, 7.32, 36.21], [-3.14, 14.48, 33.95], [-9.05, 7.32, 31.55], [-3.12, 14.55, 29.19], [-8.9, 7.48, 26.96], [-5.39, 14.88, 36.21], [-5.67, 13.29, 33.95], [-5.39, 14.88, 31.55], [-5.67, 13.37, 29.15], [-5.38, 15.09, 26.4], [-7.92, 13.69, 36.21], [-8.2, 12.1, 33.95], [-7.92, 13.69, 31.55], [-8.17, 12.1, 29.14], [-7.88, 13.8, 26.91], [-5.95, 11.7, 36.21], [-6.23, 10.11, 33.95], [-5.95, 11.7, 31.55], [-6.19, 10.15, 29.12], [-5.91, 11.87, 26.94]], "largest_force_eV_per_A": 0.073}, "run_times": ["structure search with the learned potential PET-MAD and D3 (310 atoms): 872 s on 16 vCPUs (AMD EPYC).", "r²SCAN+rVV10 potentials and edges of a bulk crystal in our DFT code (40 atoms): 15 s on 16 vCPUs (AMD EPYC).", "HSE06 band edges of a bulk crystal in our DFT code (40 atoms): 206 s on 60 vCPUs (AMD EPYC).", "r²SCAN+rVV10 relaxation of a slab in our DFT code, 5 runs (310 atoms): 4,588 to 7,571 s each on 60 vCPUs (AMD EPYC, Intel Xeon).", "r²SCAN+rVV10 single point of a slab in our DFT code, 2 runs (310 atoms): 2,876 to 3,180 s each on 60 vCPUs (AMD EPYC, Intel Xeon).", "r²SCAN+rVV10 relaxation of a slab in our DFT code, 2 runs (200 atoms): 2,207 to 2,244 s each on 16 vCPUs (AMD EPYC).", "r²SCAN+rVV10 single point of a slab in our DFT code, 2 runs (200 atoms): 916 to 1,593 s each on 16 vCPUs (AMD EPYC, Intel Xeon).", "r²SCAN+rVV10 relaxation of a slab in our DFT code (110 atoms): 264 s on 16 vCPUs (AMD EPYC).", "r²SCAN+rVV10 single point of a slab in our DFT code (110 atoms): 113 s on 16 vCPUs (AMD EPYC)."]}